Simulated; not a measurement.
{"formula": "Y4FeCl4", "space_group": "C2/c", "property": "altermagnetism and spin splitting", "method": {"name": "r²SCAN+rVV10", "program": "dft", "known_error": "Its classing of a given order agreed with a second analysis for all 137 antiferromagnets in our tests, so it is as sure as the calculated order and structure."}, "notes": ["The remaining notes are on the crystal's structure and ground state.", "Without a U, the gap in r²SCAN+rVV10 of a compound with moments on an open d shell can be several times too narrow.", "r²SCAN+rVV10 can choose the wrong magnetic order, or give one to a crystal that really has none."], "structure": {"cell": {"a": 11.958, "b": 11.843, "c": 6.491, "beta": 90.9}, "sites": [["Y", "8f", 0.0778, 0.1842, 0.4869], ["Y", "8f", 0.1811, 0.0773, 0.0078], ["Fe", "4e", 0, 0.9914, 0.25], ["Cl", "8f", 0.1211, 0.3035, 0.1048], ["Cl", "8f", 0.1947, 0.3853, 0.6059]], "relaxed_in": "r²SCAN+rVV10", "starting_structure": "a guess, made by putting other elements into a known structure and scaling its cell"}, "values": {"is_altermagnet": false, "largest_spin_moment_within_a_sphere_μB": 2.18}, "ground_state": {"method": "r²SCAN+rVV10", "program": "dft", "energy_above_hull_meV_per_atom": 37, "magnetic_order": "antiferromagnetic"}, "notes_on_the_results": {"notes": ["In the calculated order, spins are parallel out to 6.49 Å, and opposed in all of the Fe–Fe pairs at 8.42 Å and in all at 8.85 Å. The real crystal's pattern can be another.", "It isn't an altermagnet, since a translation takes one spin's atoms to the other's, which makes the two spins' bands the same at every k-point. None of the orders that were searched is one."]}}